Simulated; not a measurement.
{"series": "The size of Ir on a site of Ge in crystals with a gap, at the charge -1", "what_changes": "the host", "about": "These values are gathered from the members' own records, and the series may have further members that aren't given here. A pair of members is compared in the methods that have both. The methods disagree on it if two put it in opposite orders, each by more than any stated margin, and it's otherwise too close to tell if one is within that margin. Signs are counted likewise. A percentage is null where the mean size is within the margin. Agreement between methods doesn't show that they're right.", "quantities": [{"quantity": "the relaxation volume with the Fermi level tied to the valence band's edge, in Å³", "methods_and_checks": ["Plane-wave PAW DFT, from supercells' stresses, with each method on its own lattice. Against measurements, and as a share of their mean size, HSE06 missed the volumes of 12 dopants in Si, Ge, GaAs and diamond by 20% on average, the pressure shifts of 16 levels in Si, Ge, GaAs and InP by 19%, and the traceless dipoles of 6 defects in Si and diamond by 26%, with every clear sign right. Most of those levels' shifts are largely the band's own. No other host was checked, and so no oxide or nitride."], "members": [{"member": "germanium", "note": "This volume may depend on the supercell."}, {"member": "rutile GeO2", "HSE06": 6.6, "DD-r²SCAN": 6.8, "r²SCAN": 7.0}]}]}